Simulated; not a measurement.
{"subject": "Segregation of Ru to the Σ9 (111)/(-1-15)[1-10] asymmetric tilt boundary of Cu (fcc)", "series": ["Guests at the Σ9 (111)/(-1-15)[1-10] asymmetric tilt boundary of Cu (fcc), in which the guest changes", "Ru at the grain boundaries of Cu (fcc), in which the boundary changes", "Ru at the Σ9 (111)/(-1-15)[1-10] asymmetric tilt boundary of fcc metals, in which the host changes"], "method": "Plane-wave PAW r²SCAN, at a cutoff of 450 eV, with no spin–orbit coupling, zero-point energy or entropy. The periodic cell has 216 sites and one guest for every 1.00 nm² of the boundary, 7.6 Å from its images. Its size is fixed, and its second boundary, whose atoms are held, is 13.3 Å away. The learned potential PET-MAD proposed forms at the boundary from 36 starts. r²SCAN relaxed 7 of those forms, mostly the likeliest to be lowest. The perfect crystal, in a cell of 108 sites, was searched likewise. The starts had the guest both on sites and in holes, and an atom that it replaces goes to the perfect crystal. A guest beside a vacancy wasn't tried, and a large one may lie lower there. Relaxations ran to 0.015 eV/Å, looser than the program's default, on 3 k-points with a Gaussian smearing of 0.25 eV. Each energy is a single point on 24 k-points, at a smearing of 0.15 eV, with a search for lower electronic states, extrapolated to no smearing. In those the program solves a few k-points and interpolates to the rest, which isn't its default, and the search's trials take a coarser mesh. The other cells' meshes are about as dense. The other methods are such single points on r²SCAN's lowest structures, scaled to their own volume of Cu: PBEsol (360 eV, lengths × 0.9964) and RPBE (360 eV, lengths × 1.0269). Neighbours are an element's atoms up to 1.25 times as far as its nearest. A segregation energy is a form's energy less that of the guest's lowest form in the perfect crystal, so a negative one means that the boundary binds it. Whether the guest would dissolve or precipitate isn't tested.", "known_errors": "In our tests on 14 cases in metals, twice the area moved the lowest segregation energy by 0.04 eV on average (6% of the mean size, and at most 0.20 eV), and the change in the work of separation by 0.05 eV on average (5% of the mean size, and at most 0.39 eV). Harder searches on other potentials found a form over 0.05 eV lower, in the bulk or at the boundary, in none of 40 random cases, and on the faces in 1 of 40.", "lab_check": "This sort missed its lab check, of segregation energies in metals. Differences between guests' enthalpies in one metal were off by 0.43 eV, or 139% of their measured size. The median of three of our higher-energy boundaries stood for a polycrystal. Ours is the lowest site's energy at 0 K, while a measurement is made hot, and averages over many sites.", "clean_boundary": {"method": "r²SCAN", "crystal": "fcc", "sigma": 9, "disorientation_deg": 38.94, "energy_J_m2": 0.731, "excess_volume_A": 0.14, "work_of_separation_J_m2": 2.71, "roomiest_hole_radius_A": 1.91, "roomiest_hole_radius_in_the_bulk_A": 1.79, "repeat_in_coincidence_cells": 2, "found_by": "A search of 11,649 trials on interatomic potentials, ranked by the learned PET-MAD, varied the grains' slide, the boundary's number of atoms and its repeat, at the crystal's composition. r²SCAN relaxed the lowest candidates, and this is the lowest of those that ended soundly, or the simplest that ties with it. Another form lies within 3% of its energy. A candidate whose thin grains transformed to their middles fell lower, so this form is metastable in this cell."}, "in_the_perfect_crystal": [{"form": "in place of Cu", "r²SCAN": {"site_without_the_guest": {"neighbours": "12 Cu at a mean 2.53 Å", "Voronoi_volume_A3": 11.4}, "guest_to_neighbours_A": {"Cu": [2.55, 2.55, 2.56, 2.56, 2.56, 2.56, 2.56, 2.56, 2.56, 2.56, 2.56, 2.56]}, "guest_Voronoi_volume_A3": 11.8, "largest_move_of_the_host_A": 0.03, "guest_Bader_charge_e": -0.25, "guest_Hirshfeld_moment_muB": 0.0}, "PBEsol": {"guest_Hirshfeld_moment_muB": 0.0}, "RPBE": {"guest_Hirshfeld_moment_muB": 0.0}}], "at_the_boundary": [{"form": "in place of Cu, 1.1 Å from the plane (the roomiest site)", "such_places_per_nm2": 3.01, "r²SCAN": {"site_without_the_guest": {"neighbours": "13 Cu at a mean 2.64 Å", "Voronoi_volume_A3": 12.6}, "guest_to_neighbours_A": {"Cu": [2.54, 2.55, 2.56, 2.56, 2.61, 2.61, 2.63, 2.64, 2.73, 2.73, 2.79, 2.79, 2.84]}, "guest_Voronoi_volume_A3": 12.8, "largest_move_of_the_host_A": 0.08, "guest_Bader_charge_e": -0.23, "guest_Hirshfeld_moment_muB": 0.0, "segregation_energy_eV": -0.15}, "PBEsol": {"guest_Hirshfeld_moment_muB": 0.0}, "RPBE": {"guest_Hirshfeld_moment_muB": 0.0}}, {"form": "in place of Cu, 3.2 Å from the plane", "such_places_per_nm2": 3.01, "r²SCAN": {"site_without_the_guest": {"neighbours": "12 Cu at a mean 2.59 Å", "Voronoi_volume_A3": 12.1}, "guest_to_neighbours_A": {"Cu": [2.47, 2.51, 2.51, 2.55, 2.55, 2.63, 2.63, 2.64, 2.65, 2.72, 2.72, 2.75, 2.95]}, "guest_Voronoi_volume_A3": 12.4, "largest_move_of_the_host_A": 0.08, "guest_Bader_charge_e": -0.21, "guest_Hirshfeld_moment_muB": 0.0, "segregation_energy_eV": -0.09}}, {"form": "in place of Cu, 1.2 Å from the plane", "such_places_per_nm2": 3.01, "r²SCAN": {"site_without_the_guest": {"neighbours": "13 Cu at a mean 2.63 Å", "Voronoi_volume_A3": 12.3}, "guest_to_neighbours_A": {"Cu": [2.49, 2.51, 2.51, 2.55, 2.55, 2.62, 2.62, 2.71, 2.71, 2.74, 2.74, 2.8, 2.86]}, "guest_Voronoi_volume_A3": 12.6, "largest_move_of_the_host_A": 0.09, "guest_Bader_charge_e": -0.21, "guest_Hirshfeld_moment_muB": 0.0, "segregation_energy_eV": -0.08}}, {"form": "in place of Cu, 1.4 Å from the plane", "such_places_per_nm2": 3.01, "r²SCAN": {"site_without_the_guest": {"neighbours": "12 Cu at a mean 2.59 Å", "Voronoi_volume_A3": 12.1}, "guest_to_neighbours_A": {"Cu": [2.48, 2.51, 2.52, 2.55, 2.55, 2.62, 2.62, 2.67, 2.67, 2.76, 2.76, 2.77, 2.97]}, "guest_Voronoi_volume_A3": 12.6, "largest_move_of_the_host_A": 0.12, "guest_Bader_charge_e": -0.21, "guest_Hirshfeld_moment_muB": 0.0, "segregation_energy_eV": -0.07}}, {"form": "in place of Cu, 1.0 Å from the plane", "such_places_per_nm2": 3.01, "r²SCAN": {"site_without_the_guest": {"neighbours": "13 Cu at a mean 2.64 Å", "Voronoi_volume_A3": 12.4}, "guest_to_neighbours_A": {"Cu": [2.5, 2.51, 2.54, 2.54, 2.59, 2.59, 2.61, 2.62, 2.75, 2.75, 2.79, 2.79, 3.01, 3.05]}, "guest_Voronoi_volume_A3": 12.7, "largest_move_of_the_host_A": 0.09, "guest_Bader_charge_e": -0.23, "guest_Hirshfeld_moment_muB": 0.0, "segregation_energy_eV": -0.07}}, {"form": "in place of Cu, 3.4 Å from the plane", "such_places_per_nm2": 3.01, "r²SCAN": {"site_without_the_guest": {"neighbours": "12 Cu at a mean 2.56 Å", "Voronoi_volume_A3": 11.9}, "guest_to_neighbours_A": {"Cu": [2.47, 2.52, 2.52, 2.55, 2.55, 2.6, 2.61, 2.62, 2.62, 2.64, 2.69, 2.7]}, "guest_Voronoi_volume_A3": 12.3, "largest_move_of_the_host_A": 0.07, "guest_Bader_charge_e": -0.23, "guest_Hirshfeld_moment_muB": 0.0, "segregation_energy_eV": -0.03}}, {"form": "in place of Cu, 0.4 Å from the plane (the tightest site)", "such_places_per_nm2": 3.01, "r²SCAN": {"site_without_the_guest": {"neighbours": "11 Cu at a mean 2.47 Å", "Voronoi_volume_A3": 11.0}, "guest_to_neighbours_A": {"Cu": [2.47, 2.47, 2.47, 2.48, 2.5, 2.5, 2.51, 2.54, 2.54, 2.57, 2.57]}, "guest_Voronoi_volume_A3": 11.6, "largest_move_of_the_host_A": 0.1, "guest_Bader_charge_e": -0.28, "guest_Hirshfeld_moment_muB": 0.0, "segregation_energy_eV": 0.28}}], "lowest_form": {"segregation_energy_eV": {"r²SCAN": -0.15, "PBEsol": -0.15, "RPBE": -0.07}, "agreement": "The methods agree on the sign. In r²SCAN, PBEsol and RPBE the boundary binds the guest. They span 0.08 eV, or 53% of the largest."}, "cohesion": {"method": "The cell is parted at the weakest cut that was found for the clean boundary (others may be as weak) by 13 Å of vacuum, with a dipole correction, and relaxed. The change in the work of separation is the guest's energy on the faces less that in its lowest form at the boundary (Rice and Wang's measure), so a positive one strengthens it and a negative one embrittles it. This is ideal brittle parting, with no plasticity, and it matters only as far as the guest gathers there. r²SCAN relaxed 5 of the potential's forms on the faces.", "lab_check": "This sort passed its lab check, of the sign of a guest's effect on cohesion in metals. Most of those measurements are loose, and the size of the change is unchecked.", "with_the_guest_in_its_lowest_form_on_or_just_under_either_face": {"form": "in place of Cu, 2.5 Å beneath the outermost plane of a face", "r²SCAN": {"site_without_the_guest": {"neighbours": "12 Cu at a mean 2.53 Å", "Voronoi_volume_A3": 11.5}, "guest_to_neighbours_A": {"Cu": [2.5, 2.5, 2.53, 2.55, 2.55, 2.56, 2.56, 2.58, 2.59, 2.59, 2.61, 2.61]}, "guest_Voronoi_volume_A3": 11.9, "largest_move_of_the_host_A": 0.07, "guest_Bader_charge_e": -0.25, "guest_Hirshfeld_moment_muB": 0.0, "change_in_work_function_eV": 0.0, "segregation_energy_eV": -0.04}, "PBEsol": {"guest_Hirshfeld_moment_muB": 0.0}, "RPBE": {"guest_Hirshfeld_moment_muB": 0.0}, "change_in_work_of_separation_eV_per_guest": {"r²SCAN": 0.11, "PBEsol": 0.12, "RPBE": 0.04}, "at_this_coverage": {"r²SCAN": {"J_m2": 0.02, "percent_of_the_clean_work": 0.7}}, "agreement": "In r²SCAN and PBEsol it raises the work of separation of the boundary. In RPBE the value is within 0.05 eV of zero. They span 0.08 eV, or 67% of the largest."}, "with_the_guest_left_where_that_cut_finds_it": {"form": "in place of Cu, in the outermost plane of a face", "r²SCAN": {"site_without_the_guest": {"neighbours": "9 Cu at a mean 2.52 Å"}, "guest_to_neighbours_A": {"Cu": [2.53, 2.53, 2.53, 2.54, 2.54, 2.55, 2.55, 2.55, 2.55]}, "largest_move_of_the_host_A": 0.07, "guest_Bader_charge_e": -0.21, "guest_Hirshfeld_moment_muB": 0.8, "change_in_work_function_eV": 0.03, "segregation_energy_eV": 0.32}, "PBEsol": {"guest_Hirshfeld_moment_muB": 0.0}, "RPBE": {"guest_Hirshfeld_moment_muB": 0.0}, "change_in_work_of_separation_eV_per_guest": {"r²SCAN": 0.47, "PBEsol": 0.53, "RPBE": 0.44}, "at_this_coverage": {"r²SCAN": {"J_m2": 0.08, "percent_of_the_clean_work": 2.8}}, "agreement": "The methods agree on the sign. In r²SCAN, PBEsol and RPBE it raises the work of this parting, which isn't the easiest. They span 0.09 eV, or 17% of the largest."}}, "structure": {"about": "The lowest form at the boundary, relaxed in r²SCAN, in Å, from the guest outwards. The boundary is normal to z.", "cell": [[7.585, 0.0, 0.0], [0.0, 13.138, 0.0], [0.0, 6.147, 25.054]], "atoms": "Ru 0.00 0.00 0.00; Cu -2.54 -0.02 0.01; Cu 2.55 -0.01 0.01; Cu -1.28 2.17 -0.46; Cu 1.28 2.17 -0.46; Cu 1.27 -2.24 -0.44; Cu -1.27 -2.24 -0.44; Cu -1.27 -1.43 1.81; Cu 1.28 -1.43 1.82; Cu 1.26 0.63 -2.33; Cu -1.27 0.63 -2.33; Cu 1.26 0.96 2.30; Cu -1.27 0.96 2.30; Cu 0.00 -1.49 -2.42; Cu 0.00 2.89 1.46; Cu 0.00 2.87 -2.48; Cu 2.53 -1.50 -2.44; Cu -2.53 -1.50 -2.44; Cu 0.00 -0.65 3.85; Cu 2.53 2.91 1.47; Cu -2.53 2.91 1.47; Cu -1.26 -3.93 1.45; Cu -3.79 2.14 -0.45; Cu 1.27 -3.93 1.45; Cu 3.79 -2.22 -0.44; Cu -3.79 -1.41 1.81; Cu 0.00 4.41 -0.48; Cu 0.00 -4.41 -0.55; Cu 3.79 0.63 -2.33; Cu 0.00 -3.04 3.31; Cu 3.79 0.97 2.32; Cu 2.53 2.87 -2.49; Cu -2.53 2.87 -2.49; Cu 1.26 -3.69 -2.54; Cu -1.26 -3.69 -2.54; Cu -2.53 -0.65 3.86; Cu 2.53 -0.65 3.86; Cu -0.01 1.37 -4.46; Cu 1.26 -0.79 -4.48; Cu -1.27 -0.79 -4.48; Cu -0.01 1.68 4.53; Cu 1.26 3.46 3.45; Cu -1.27 3.46 3.45; Cu -2.53 -4.40 -0.55; Cu -2.53 4.41 -0.49; Cu 2.53 4.41 -0.49; Cu 2.53 -4.41 -0.55; Cu -2.53 -3.04 3.31; Cu 2.53 -3.04 3.31; Cu 2.52 1.38 -4.46; Cu -2.54 1.37 -4.45; Cu -0.01 -2.97 -4.54; Cu 2.52 1.68 4.53; Cu -2.53 1.68 4.53; Cu 1.26 5.08 1.59; Cu -1.27 5.08 1.59; Cu -3.79 -3.92 1.45; Cu 1.26 5.08 -2.51; Cu -1.27 5.09 -2.51; Cu 3.79 -3.69 -2.54; Cu 1.26 3.59 -4.53; Cu -1.27 3.59 -4.53; Cu 3.79 -0.79 -4.48; Cu -1.27 -2.35 5.30; Cu 1.26 -2.35 5.30; Cu 2.52 -2.98 -4.55; Cu -2.53 -2.98 -4.55; Cu 1.26 0.05 5.94; Cu -1.27 0.05 5.94; Cu 3.79 3.46 3.45; Cu 0.00 -5.93 2.15; Cu 0.00 -5.91 -2.49; Cu 3.79 5.09 1.59; Cu -0.01 -0.07 -6.55; Cu -1.26 -6.51 -0.29; Cu 1.27 -6.51 -0.29; Cu 1.26 -4.89 4.34; Cu -1.27 -4.89 4.34; Cu -2.53 -5.93 2.15; Cu 2.53 -5.93 2.15; Cu 3.79 5.09 -2.52; Cu 0.00 4.23 5.41; Cu 2.53 -5.91 -2.49; Cu -2.53 -5.91 -2.49; Cu 3.79 3.59 -4.54; Cu 3.79 -2.35 5.31; Cu 1.26 2.11 -6.54; Cu -1.27 2.11 -6.54; Cu 1.26 -5.17 -4.57; Cu -1.27 -5.17 -4.57; Cu 2.52 -0.07 -6.55; Cu -2.54 -0.07 -6.55; Cu 3.79 0.05 5.95; Cu 1.26 -2.26 -6.57; Cu -1.27 -2.26 -6.57; Cu 1.27 5.85 3.91; Cu 1.26 2.47 6.59; Cu -1.26 5.86 3.91; Cu -1.27 2.47 6.59; Cu 2.53 4.23 5.41; Cu -2.53 4.23 5.41; Cu -0.01 -1.62 7.35; Cu -3.79 -6.51 -0.30; Cu 3.79 -4.89 4.35; Cu -0.01 -4.13 6.48; Cu 3.78 2.11 -6.54; Cu 3.79 -5.17 -4.57; Cu -0.01 4.31 -6.61; Cu 3.79 -2.26 -6.57; Cu 2.52 -1.62 7.35; Cu -2.53 -1.62 7.35; Cu -0.01 -4.45 -6.63; Cu 3.78 2.47 6.59; Cu -3.79 5.86 3.91; Cu -0.01 0.80 7.99; Cu 2.52 -4.13 6.48; Cu -2.53 -4.13 6.48; Cu 2.52 4.31 -6.61; Cu -2.53 4.31 -6.61; Cu 2.52 -4.45 -6.63; Cu -2.54 -4.45 -6.63; Cu 2.52 0.80 7.99; Cu -2.53 0.80 7.99; Cu -0.01 -7.35 -4.59; Cu -0.01 -1.55 -8.58; Cu 1.25 0.66 -8.63; Cu -1.28 0.66 -8.63; Cu 0.00 6.63 5.93; Cu 2.52 -7.35 -4.59; Cu -2.53 -7.35 -4.59; Cu 1.26 4.97 7.45; Cu -1.27 4.97 7.46; Cu -0.01 2.81 -8.61; Cu 2.52 -1.55 -8.58; Cu -2.54 -1.55 -8.58; Cu -0.01 3.20 8.64; Cu 2.52 6.63 5.94; Cu -2.53 6.63 5.94; Cu 1.25 -3.39 8.52; Cu -1.27 -3.39 8.52; Cu 2.52 2.81 -8.62; Cu -2.54 2.81 -8.62; Cu 3.78 0.66 -8.63; Cu 1.26 -6.62 -6.68; Cu -1.27 -6.62 -6.68; Cu 1.25 -3.74 -8.68; Cu 1.26 -0.83 9.41; Cu -1.28 -3.74 -8.68; Cu -1.27 -0.83 9.41; Cu 2.52 3.20 8.63; Cu -2.54 3.20 8.63; Cu 3.79 4.98 7.46; Cu 3.78 -3.39 8.52; Cu 3.79 -6.62 -6.68; Cu 3.78 -3.74 -8.68; Cu 3.78 -0.83 9.41; Cu 1.25 1.50 10.08; Cu -1.28 1.50 10.08; Cu -0.01 -5.87 -8.80; Cu 1.25 -0.85 -10.59; Cu -1.28 -0.85 -10.59; Cu -0.01 -2.61 10.48; Cu 3.78 1.50 10.08; Cu 2.52 -5.87 -8.80; Cu -2.54 -5.87 -8.80; Cu -0.02 1.26 -10.81; Cu 1.25 7.35 8.00; Cu -1.27 7.35 8.00; Cu 2.52 -2.61 10.48; Cu -2.54 -2.61 10.48; Cu -0.02 -3.03 -10.68; Cu 2.51 1.26 -10.81; Cu -0.01 5.74 9.59; Cu -2.54 1.26 -10.81; Cu 1.25 3.48 -10.64; Cu -1.28 3.48 -10.64; Cu 3.78 -0.85 -10.59; Cu 2.51 -3.03 -10.68; Cu 1.25 3.89 10.62; Cu -2.54 -3.03 -10.68; Cu -1.28 3.89 10.62; Cu 2.52 5.74 9.60; Cu -2.54 5.74 9.59; Cu 3.78 7.35 8.00; Cu -0.02 -0.10 11.64; Cu 3.78 3.48 -10.64; Cu 2.51 -0.10 11.64; Cu -2.54 -0.10 11.64; Cu 1.25 -8.10 -8.66; Cu 3.78 3.89 10.63; Cu -1.28 -8.10 -8.66; Cu 1.25 -5.23 -11.11; Cu -0.02 2.28 12.13; Cu -1.28 -5.23 -11.11; Cu 3.78 -8.11 -8.66; Cu 2.51 2.28 12.13; Cu -2.54 2.28 12.13; Cu 1.25 -2.05 12.45; Cu -1.28 -2.05 12.45; Cu 3.78 -5.23 -11.11; Cu -0.02 8.13 10.03; Cu -0.02 -7.38 -10.70; Cu 2.51 8.13 10.03; Cu -2.54 8.13 10.03; Cu 3.78 -2.05 12.45; Cu 2.51 -7.38 -10.70; Cu -2.54 -7.38 -10.70; Cu -0.02 4.78 12.47; Cu 2.51 4.78 12.47; Cu -2.54 4.78 12.47; Cu 1.25 6.79 11.81; Cu -1.28 6.79 11.81; Cu 3.78 6.79 11.81; Cu -0.02 8.92 12.34; Cu 2.51 8.92 12.34; Cu -2.54 8.92 12.34"}, "run_times": ["relaxations with the learned potential PET-MAD, which propose the guest's sites, 3 runs (108 to 216 atoms): 247 to 276 s each on 16 vCPUs (AMD EPYC, Intel Xeon).", "r²SCAN relaxation, 4 runs (108 to 109 atoms): 95 to 353 s each on 8 vCPUs (AMD EPYC).", "r²SCAN single point, with a search for lower electronic states, in the DFT code (108 atoms): 354 s on 16 vCPUs (AMD EPYC).", "r²SCAN single point, with a search for lower electronic states, in the DFT code, 3 runs (108 to 216 atoms): 28 to 88 s each on one H200.", "PBEsol stresses of the perfect crystal, for its lattice, in the DFT code (1 atoms): 4 s on 16 vCPUs (AMD EPYC).", "PBEsol single point, with a search for lower electronic states, in the DFT code, 2 runs (108 atoms): 319 to 565 s each on 8 vCPUs (AMD EPYC).", "RPBE stresses of the perfect crystal, for its lattice, in the DFT code (1 atoms): 5 s on 16 vCPUs (AMD EPYC).", "RPBE single point, with a search for lower electronic states, in the DFT code, 2 runs (108 atoms): 466 to 758 s each on 8 vCPUs (AMD EPYC).", "r²SCAN relaxation (216 atoms): 10 s on one H200.", "r²SCAN relaxation, 8 runs (216 atoms): 419 to 3,619 s each on 16 vCPUs (AMD EPYC, Intel Xeon).", "r²SCAN relaxation, 7 runs (216 atoms): 13 to 38 s each on one H100.", "r²SCAN single point, with a search for lower electronic states, in the DFT code, 10 runs (216 atoms): 49 to 129 s each on one H100.", "PBEsol single point, with a search for lower electronic states, in the DFT code, 3 runs (216 atoms): 37 to 40 s each on one H100.", "PBEsol single point, with a search for lower electronic states, in the DFT code (216 atoms): 782 s on 16 vCPUs (AMD EPYC).", "RPBE single point, with a search for lower electronic states, in the DFT code, 3 runs (216 atoms): 35 to 62 s each on one H100.", "RPBE single point, with a search for lower electronic states, in the DFT code, 2 runs (216 atoms): 25 to 34 s each on one H200.", "PBEsol single point, with a search for lower electronic states, in the DFT code (216 atoms): 34 s on one H200."]}